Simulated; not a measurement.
{"material": "amorphous Si₆₆Mg₃₄ oxynitride with 8% N", "family": "silicate, aluminate and oxynitride glasses", "design": {"Al": 0, "Mg": 34, "Sr": 0, "La": 0, "Y": 0, "Sc": 0, "Ta": 0, "Ti": 0, "nitrogen": 8}, "nominal_atomic_percent": {"Si": 25.42, "Mg": 13.1, "O": 56.56, "N": 4.92}, "method": "One small cell of this glass, which a learned potential quenched from the melt. r²SCAN in the DFT code relaxed the atoms without spin, in a cell whose volume the potential had set, and HSE06 was run on the result. A gap lies between a cell's highest filled and lowest empty levels at Γ, so tail and defect states count. The formation energy is from the elements' crystals and O₂ and N₂ molecules, with no correction. The quench is many orders of magnitude faster than any real melt's, and the glass has no hydrogen or pores, so a deposited film may be denser or lighter. This composition may crystallise, unmix or lose nitrogen when it is really melted.", "check_against_measurements": "None of these values has been checked against measurements.", "atoms_in_the_cell": {"Mg": 10, "N": 4, "O": 46, "Si": 21}, "shows_crystalline_order": false, "formation_energy_ev_per_atom": -2.74, "r2scan_gap_ev": 3.322, "hse06_gap_ev": 4.264, "relaxation": {"converged": true, "steps": 7, "energy_change_ev": -0.125, "largest_force_left_ev_per_angstrom": 0.017}, "structure_from_the_learned_potential": {"cubic_cell_side_angstrom": 10.235, "positions_angstrom": {"Mg": [[3.64, 9.057, 5.27], [3.348, 3.313, 9.45], [5.451, 6.617, 6.639], [3.992, 1.561, 4.092], [3.566, 6.788, 9.41], [2.517, 10.19, 9.318], [0.891, 0.313, 5.84], [5.238, 4.873, 4.5], [7.41, 1.049, 0.878], [9.237, 0.631, 2.989]], "N": [[4.159, 0.443, 8.17], [9.158, 4.397, 2.838], [6.785, 3.505, 4.434], [7.535, 7.607, 0.43]], "O": [[7.994, 2.102, 2.373], [2.999, 5.141, 8.529], [6.872, 2.952, 7.196], [0.298, 6.714, 4.021], [5.551, 3.724, 9.498], [8.017, 3.881, 9.293], [6.51, 4.28, 1.852], [1.507, 10.064, 1.151], [9.166, 10.207, 6.896], [0.262, 2.208, 5.521], [2.855, 1.912, 2.438], [10.23, 3.754, 0.244], [1.851, 8.46, 5.356], [7.362, 0.945, 5.419], [5.151, 8.261, 9.265], [9.197, 1.557, 9.188], [8.713, 9.971, 1.34], [1.964, 8.067, 2.692], [5.747, 0.51, 1.568], [5.044, 1.898, 5.805], [6.854, 8.91, 3.335], [0.055, 9.564, 4.002], [7.557, 8.447, 5.719], [2.254, 1.89, 10.174], [6.709, 9.89, 7.724], [4.471, 9.916, 3.729], [10.222, 7.833, 1.002], [5.181, 6.109, 0.308], [4.677, 8.394, 6.796], [5.656, 6.84, 4.68], [3.886, 3.707, 3.766], [2.423, 8.126, 10.141], [6.523, 5.589, 7.808], [1.716, 4.443, 6.156], [9.513, 4.767, 5.483], [3.923, 4.01, 1.107], [0.352, 2.005, 2.028], [2.891, 0.805, 5.708], [8.028, 6.502, 3.976], [1.596, 4.258, 2.272], [1.088, 0.234, 8.048], [4.254, 5.144, 6.184], [9.276, 9.148, 9.228], [5.042, 8.219, 1.642], [3.339, 2.9, 7.489], [10.184, 3.614, 7.799]], "Si": [[7.585, 3.544, 2.95], [0.978, 8.201, 4.034], [3.06, 4.503, 7.015], [0.272, 3.656, 6.174], [9.776, 0.184, 8.417], [5.508, 9.508, 2.547], [6.743, 4.124, 8.324], [7.007, 7.669, 4.37], [0.109, 3.674, 1.865], [5.445, 4.549, 0.696], [1.731, 1.391, 1.354], [6.626, 2.408, 5.672], [9.371, 5.602, 4.09], [5.94, 7.642, 0.397], [5.178, 9.361, 8.006], [3.835, 1.45, 6.875], [3.043, 3.59, 2.447], [7.651, 9.909, 6.4], [1.481, 8.401, 1.186], [8.842, 8.592, 0.49], [9.458, 3.207, 9.155]]}}, "structure_relaxed_by_dft": {"cubic_cell_side_angstrom": 10.235, "positions_angstrom": {"Mg": [[3.633, 9.016, 5.238], [3.41, 3.279, 9.435], [5.507, 6.625, 6.642], [3.943, 1.53, 4.093], [3.521, 6.771, 9.442], [2.502, 10.185, 9.313], [0.885, 0.31, 5.856], [5.231, 4.887, 4.497], [7.409, 1.043, 0.841], [9.225, 0.613, 2.968]], "N": [[4.161, 0.435, 8.188], [9.161, 4.405, 2.856], [6.799, 3.515, 4.434], [7.522, 7.632, 0.408]], "O": [[7.986, 2.118, 2.336], [3.028, 5.112, 8.544], [6.848, 2.969, 7.19], [0.331, 6.714, 4.025], [5.555, 3.718, 9.513], [8.012, 3.848, 9.302], [6.502, 4.299, 1.87], [1.49, 10.087, 1.105], [9.164, 10.209, 6.922], [0.302, 2.218, 5.497], [2.839, 1.914, 2.422], [10.215, 3.77, 0.242], [1.822, 8.495, 5.376], [7.37, 0.955, 5.449], [5.11, 8.228, 9.249], [9.225, 1.535, 9.225], [8.699, 9.966, 1.335], [1.97, 8.14, 2.722], [5.743, 0.515, 1.547], [5.041, 1.89, 5.781], [6.838, 8.902, 3.291], [0.016, 9.568, 4.013], [7.526, 8.468, 5.708], [2.243, 1.914, 10.155], [6.699, 9.862, 7.74], [4.45, 9.903, 3.699], [10.21, 7.842, 1.083], [5.167, 6.105, 0.321], [4.679, 8.39, 6.777], [5.667, 6.848, 4.669], [3.889, 3.702, 3.752], [2.397, 8.132, 10.164], [6.534, 5.594, 7.844], [1.736, 4.443, 6.162], [9.526, 4.765, 5.49], [3.927, 4.0, 1.102], [0.344, 2.02, 2.025], [2.892, 0.79, 5.71], [8.054, 6.522, 3.992], [1.599, 4.268, 2.245], [1.103, 0.257, 8.027], [4.285, 5.135, 6.205], [9.358, 9.12, 9.253], [5.009, 8.232, 1.616], [3.36, 2.888, 7.479], [10.183, 3.57, 7.789]], "Si": [[7.597, 3.549, 2.949], [0.961, 8.225, 4.053], [3.081, 4.5, 7.024], [0.293, 3.654, 6.172], [9.801, 0.169, 8.431], [5.495, 9.511, 2.519], [6.748, 4.127, 8.329], [7.012, 7.692, 4.347], [0.1, 3.686, 1.862], [5.448, 4.553, 0.704], [1.706, 1.41, 1.332], [6.622, 2.41, 5.67], [9.389, 5.621, 4.113], [5.929, 7.643, 0.394], [5.163, 9.337, 8.003], [3.843, 1.43, 6.871], [3.046, 3.58, 2.438], [7.654, 9.909, 6.424], [1.469, 8.424, 1.214], [8.848, 8.581, 0.5], [9.467, 3.182, 9.154]]}}, "run_times": ["a learned potential's quench at 7 K/ps in LAMMPS, 4 melts to a run, 4 runs (400 to 402 atoms): 3,462 to 3,530 s each on 4 vCPUs (AMD EPYC).", "a learned potential's quench of 6 small cells in LAMMPS (78 atoms): 191 s on 4 vCPUs (Intel Xeon).", "r²SCAN relaxation, 6 runs (78 to 83 atoms): 19 to 32 s each on 16 vCPUs (AMD EPYC).", "r²SCAN single point, 6 runs (78 to 83 atoms): 5 to 8 s each on 16 vCPUs (AMD EPYC).", "HSE06 single point, 6 runs (78 to 83 atoms): 12 to 26 s each on 16 vCPUs (AMD EPYC)."]}